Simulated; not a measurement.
{"formula": "MgIn5Te8", "space_group": "C2", "property": "plasma frequency and Fermi velocity", "method": {"name": "r²SCAN+rVV10", "program": "The DFT code and BoltzTraP2 26.3.1", "known_error": "In our tests on 28 metals, its plasma frequencies missed the measured ones by 13% in the median and were mostly too high, most of all in the magnets Fe and FeSn, at 1.7 and 2.6 times the measured."}, "notes": ["BoltzTraP2 interpolated the bands from 337 irreducible k-points. The sums over the Fermi surface are at 300 K, without spin–orbit coupling. The plasma frequency is Drude's, unscreened. All electrons are taken to have one mean free path λ, which isn't calculated. Correlations that make electrons heavier are left out."], "structure": {"cell": {"a": 9.012, "b": 12.508, "c": 8.942, "beta": 90.02}, "sites": [["Mg", "2a", 0, 0, 0], ["In", "2a", 0, 0.502, 0], ["In", "2b", 0, 0.0014, 0.5], ["In", "2b", 0, 0.503, 0.5], ["In", "4c", 0.2522, 0.2518, 0.2469], ["Te", "4c", 0.0176, 0.1367, 0.7502], ["Te", "4c", 0.0279, 0.6457, 0.2421], ["Te", "4c", 0.2501, 0.867, 0.0231], ["Te", "4c", 0.2417, 0.8607, 0.4763]], "relaxed_in": "r²SCAN+rVV10", "starting_structure": "a guess, made by putting other elements into another crystal's structure, and relaxing or resizing it with learned potentials"}, "values": {"plasma_frequency_eV": 1.62, "rms_fermi_velocity_1e5_m_per_s": 3.58, "resistivity_times_mean_free_path_1e-16_ohm_m2": 71.1, "lowest_plasma_frequency_eV": 0.92, "highest_plasma_frequency_eV": 1.95, "resistivity_times_mean_free_path_along_best_axis_1e-16_ohm_m2": 50.7, "resistivity_times_mean_free_path_along_worst_axis_1e-16_ohm_m2": 169}, "ground_state": {"method": "r²SCAN+rVV10", "program": "dft", "energy_above_hull_meV_per_atom": 49, "magnetic_order": "none"}, "notes_on_the_results": {"notes": ["The plasma frequency is 1.95 eV at 2° from a, 1.79 at 2° from the normal to the ab plane and 0.92 along b, with a root mean square of 1.62. On their own k-mesh, these sums have 0.28 states per eV and atom at the Fermi level.", "The resistivity times λ is 50.7 × 10⁻¹⁶ Ω m² at 2° from a, 60.5 at 2° from the normal to the ab plane and 169 along b, with a harmonic mean of 71.1.", "The remaining notes are on the crystal's structure and ground state.", "The ground state's Fermi level lies about 0.8 eV above a gap of about 1.0 eV, with 1 electron between them for every 14 atoms."]}, "run_times": {"this_property": ["r²SCAN+rVV10 single point with band energies, 5 runs (14 atoms, 108 k-points): from 26 s (bands at 44 k-points) to 1.9 min (bands at 320 k-points) on 16 vCPUs (AMD EPYC), summing to 6.3 min.", "BoltzTraP2, band interpolation and Boltzmann transport, 3 runs (14 atoms, 5 bands): from 2 s (44 irreducible k-points) to 2 s (337 irreducible k-points) on 4 vCPUs (Intel Xeon), summing to 6 s.", "Together these used 1.7 vCPU-hours."]}}